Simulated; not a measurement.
{"material": "I4₁/amd YPO₄(100) on P-3m1 TiS₂(0001)", "family": "junctions of semiconductors and insulators", "design": {"substrate": "TiS2", "film": "YPO4", "fit": 1}, "method": "One abrupt interface between two stoichiometric slabs in vacuum, at 0 K, with the film strained to the substrate. Indices are on the axes of each space group's standard setting. Each crystal was relaxed beforehand in r²SCAN+rVV10 in VASP. The learned potential PET-MAD ranked its faces and endings, and with D3 chose the arrangement, and but for magnetic metals and some other magnets set the film's thinning and inner displacements and each slab's far face, which DFT holds as they are. r²SCAN+rVV10 in our DFT code (PAW, 480 eV, dipole correction) relaxed up to 6 Å on each side of the interface, and the same atoms of each slab alone, for up to three pairs of endings. The values are those of the pair with the highest work of separation less the cost of its two cuts, which is the potential's less what the bare slabs gain in DFT. Band edges are those of the unstrained bulk crystals in HSE06, plus any spin–orbit shift from r²SCAN in VASP, lined up by the atoms' potentials in each slab's middle, and followed to the interface along any field there.", "check_against_measurements": {"summary": "The valence offsets were compared with published measurements on 103 pairs, whatever face was measured, and the conduction offsets on 40, many of them derived from measured gaps. They were 0.91 and 0.93 eV off (root mean square). Half of the valence offsets were within 0.38 eV, but 19 missed by over 1 eV, and the worst by 3.9 eV. Sorted afterwards, those with a face that is said to be made neutral by a partly filled plane, or with a warning of a field, did no better than predicting no change, and those with a gap of over 6 eV were about 1.2 eV off. The work and the dipole are unchecked. About a fifth of the library was added after this comparison: most of its magnets, ordered alloys and semimetals, every crystal of over 24 atoms, and those with Pr, Nd or a noble gas.", "properties": {"valence offset": {"bar": "missed, with a mean error in a change of 0.92 eV, against a bar of 0.35 and 1.76 for predicting no change", "least_change_taken_as_resolved": "0.95 eV"}, "conduction offset": {"bar": "missed, with a mean error in a change of 0.70 eV, against a bar of 0.35 and 1.42 for predicting no change", "least_change_taken_as_resolved": "0.95 eV"}}}, "warnings": ["Nothing tests how far the two crystals would react in time, or whether this interface could be grown. Other faces, endings or oxygen contents can give very different values."], "substrate": {"formula": "TiS2", "space_group": "P-3m1", "lattice_lengths_A": [3.412, 3.412, 5.724], "face": "(0001)", "cells_in_the_ending": 1, "outer_planes_before_relaxing": "S, Ti at 1.4 Å, S at 2.8 Å", "on_the_relaxed_bare_face": "each element's outermost atom lies at a depth of 0.0 Å for S and 1.4 Å for Ti", "hse06_gap_eV": 0.61, "r2scan_rvv10_gap_without_spin_orbit_coupling_eV": 0.12, "spin_orbit_coupling_included": false, "bare_ionisation_energy_eV": 6.28, "bare_electron_affinity_eV": 5.67}, "film": {"formula": "YPO4", "space_group": "I4_1/amd", "lattice_lengths_A": [6.861, 6.861, 6.022], "face": "(100)", "cells_in_the_ending": 1, "outer_planes_before_relaxing": "O₂, Y₂P₂O₄ at 1.2 Å, O₂ at 2.4 Å", "on_the_relaxed_bare_face": "each element's outermost atom lies at a depth of 0.0 Å for O, 1.1 Å for P and 1.3 Å for Y", "note": "The lattice lengths are the unstrained crystal's, and the bare levels the strained film's.", "hse06_gap_eV": 7.87, "r2scan_rvv10_gap_without_spin_orbit_coupling_eV": 6.61, "spin_orbit_coupling_included": true, "bare_ionisation_energy_eV": 8.88, "bare_electron_affinity_eV": 1.01}, "fit": "1 cell of YPO₄(100) on 4 of TiS₂(0001), with [001] along [1-100], in 40.3 Å² and 120 atoms; the film is strained by −0.5% and −1.9% in the plane and +0.9% along its normal", "values": {"valence_offset_eV": -2.45, "conduction_offset_eV": 4.81, "work_of_separation_J_per_m2": 0.37, "shortest_distance_across_A": 2.89, "interface_dipole_eV": 0.15, "alignment": "straddling (type I), with the lower conduction edge in TiS₂ and the higher valence edge in TiS₂"}, "standard_errors": {}, "definitions": {"valence_offset_eV": "The film's valence edge less the substrate's.", "conduction_offset_eV": "The film's conduction edge less the substrate's.", "work_of_separation_J_per_m2": "The energy to part the interface into two relaxed slabs, with the film still strained.", "shortest_distance_across_A": "The shortest distance between an atom of the substrate and one of the film.", "interface_dipole_eV": "How far joining raises the film's levels against the substrate's, from where a common vacuum level puts them."}, "search": ["the learned potential PET-MAD, with D3's dispersion, relaxed 32 placings, and has a work of separation of 0.45 J/m² for this one", "TiS₂ ends, before relaxing and in one cell of its face, in S, Ti at 1.4 Å, S at 2.8 Å", "YPO₄ ends, before relaxing and in one cell of its face, in O₂, Y₂P₂O₄ at 1.2 Å, O₂ at 2.4 Å"], "other_endings": [], "bonding": "shortest distance across 2.89 Å (O–S, the film's atom first); contacts within 1.17 times their covalent radii and 0.7 Å of both atoms' shortest: none", "structure": {"cell_A": [[0.0, 5.91, 0.0], [-6.824, 0.0, 0.0], [0.0, 0.0, 56.0]], "symbols": "S Ti S S Ti S S Ti S S Ti S S Ti S S Ti S S Ti S S Ti S S Ti S S Ti S S Ti S S Ti S S Ti S S Ti S S Ti S S Ti S O O Y Y P P O O O O O O O O Y Y P P O O O O O O O O Y Y P P O O O O O O O O Y Y P P O O O O O O O O Y Y P P O O O O O O O O Y Y P P O O O O O O", "substrate_atoms": 48, "positions_from_the_learned_potential_A": [[-1.71, 0.98, 7.04], [-3.42, 5.9, 8.45], [-3.41, 1.97, 9.86], [-1.71, 0.98, 12.77], [-3.41, 0.0, 14.17], [-3.41, 1.97, 15.58], [-1.71, 0.98, 18.49], [-3.41, 0.0, 19.9], [-3.41, 1.97, 21.3], [-1.71, 0.96, 24.21], [-3.42, 0.05, 25.66], [-3.42, 2.0, 26.95], [-3.41, 3.93, 7.04], [-5.12, 2.94, 8.45], [-5.12, 4.92, 9.86], [-3.41, 3.94, 12.77], [-5.12, 2.96, 14.17], [-5.12, 4.93, 15.58], [-3.41, 3.94, 18.49], [-5.12, 2.96, 19.9], [-5.12, 4.93, 21.3], [-3.42, 3.98, 24.19], [-5.12, 2.96, 25.56], [-5.13, 4.93, 27.08], [-5.12, 0.98, 7.04], [-0.0, 5.9, 8.45], [-0.0, 1.97, 9.86], [-5.12, 0.98, 12.77], [0.0, 0.0, 14.17], [-0.0, 1.97, 15.58], [-5.12, 0.98, 18.49], [0.0, 0.0, 19.9], [-0.0, 1.97, 21.3], [-5.13, 0.97, 24.21], [-0.01, 0.05, 25.66], [-0.01, 2.0, 26.95], [-0.0, 3.93, 7.04], [-1.71, 2.94, 8.45], [-1.71, 4.92, 9.86], [-6.82, 3.94, 12.77], [-1.71, 2.96, 14.17], [-1.71, 4.93, 15.58], [-6.82, 3.94, 18.49], [-1.71, 2.96, 19.9], [-1.71, 4.93, 21.3], [-0.0, 3.98, 24.19], [-1.71, 2.96, 25.55], [-1.71, 4.91, 27.07], [-1.72, 4.39, 48.96], [-5.13, 4.9, 48.96], [-5.13, 0.87, 47.7], [-1.72, 2.5, 47.7], [-1.72, 5.39, 47.83], [-5.13, 3.9, 47.83], [-2.91, 0.47, 47.84], [-3.95, 2.9, 47.84], [-0.53, 0.48, 47.84], [-6.32, 2.9, 47.85], [-5.14, 4.77, 46.53], [-1.72, 4.52, 46.54], [-5.14, 1.47, 45.51], [-1.72, 1.91, 45.5], [-1.72, 3.92, 44.3], [-5.14, 5.37, 44.3], [-5.13, 2.42, 44.3], [-1.72, 0.96, 44.3], [-6.34, 3.36, 44.29], [-0.52, 0.02, 44.29], [-3.93, 3.37, 44.29], [-2.93, 0.02, 44.3], [-1.73, 1.9, 43.08], [-5.13, 1.48, 43.08], [-1.72, 4.44, 42.04], [-5.14, 4.85, 42.04], [-5.13, 0.95, 40.83], [-1.72, 2.43, 40.83], [-1.72, 5.38, 40.83], [-5.13, 3.91, 40.83], [-2.93, 0.42, 40.83], [-3.93, 2.97, 40.83], [-0.52, 0.42, 40.83], [-6.33, 2.96, 40.83], [-5.14, 4.85, 39.62], [-1.72, 4.44, 39.62], [-5.13, 1.48, 38.58], [-1.73, 1.9, 38.58], [-1.72, 3.91, 37.37], [-5.13, 5.38, 37.37], [-5.13, 2.42, 37.37], [-1.72, 0.96, 37.37], [-6.34, 3.37, 37.37], [-0.52, 0.01, 37.37], [-3.93, 3.38, 37.37], [-2.92, 0.0, 37.37], [-1.73, 1.9, 36.16], [-5.13, 1.48, 36.16], [-1.72, 4.44, 35.12], [-5.14, 4.85, 35.12], [-5.13, 0.96, 33.9], [-1.72, 2.42, 33.9], [-1.72, 5.37, 33.9], [-5.13, 3.92, 33.9], [-2.93, 0.41, 33.91], [-3.93, 2.97, 33.91], [-0.52, 0.41, 33.91], [-6.34, 2.97, 33.9], [-5.13, 4.86, 32.69], [-1.72, 4.43, 32.69], [-5.13, 1.54, 31.68], [-1.72, 1.84, 31.69], [-1.72, 3.85, 30.46], [-5.13, 5.44, 30.44], [-5.13, 2.43, 30.41], [-1.72, 0.94, 30.43], [-6.32, 3.42, 30.38], [-0.53, 5.87, 30.41], [-3.94, 3.42, 30.38], [-2.91, 5.87, 30.41], [-1.72, 1.92, 29.28], [-5.13, 1.45, 29.27]], "relaxed_positions_A": [[-1.71, 0.98, 7.04], [-3.42, 5.9, 8.45], [-3.41, 1.97, 9.86], [-1.71, 0.98, 12.77], [-3.41, 0.0, 14.17], [-3.41, 1.97, 15.58], [-1.71, 0.98, 18.49], [-3.41, 0.0, 19.9], [-3.41, 1.97, 21.3], [-1.71, 0.97, 24.22], [-3.42, 0.03, 25.64], [-3.42, 2.0, 26.96], [-3.41, 3.93, 7.04], [-5.12, 2.94, 8.45], [-5.12, 4.92, 9.86], [-3.41, 3.94, 12.77], [-5.12, 2.96, 14.17], [-5.12, 4.93, 15.58], [-3.41, 3.94, 18.49], [-5.12, 2.96, 19.9], [-5.12, 4.93, 21.3], [-3.42, 3.98, 24.2], [-5.13, 2.95, 25.58], [-5.13, 4.92, 27.07], [-5.12, 0.98, 7.04], [-0.0, 5.9, 8.45], [-0.0, 1.97, 9.86], [-5.12, 0.98, 12.77], [0.0, 0.0, 14.17], [0.0, 1.97, 15.58], [-5.12, 0.98, 18.49], [0.0, 0.0, 19.9], [0.0, 1.97, 21.3], [-5.13, 0.97, 24.22], [-0.01, 0.03, 25.64], [-0.01, 2.0, 26.96], [-0.0, 3.93, 7.04], [-1.71, 2.94, 8.45], [-1.71, 4.92, 9.86], [-6.82, 3.94, 12.77], [-1.71, 2.96, 14.17], [-1.71, 4.93, 15.58], [-6.82, 3.94, 18.49], [-1.71, 2.96, 19.9], [-1.71, 4.93, 21.3], [-0.0, 3.98, 24.2], [-1.71, 2.96, 25.57], [-1.71, 4.91, 27.07], [-1.72, 4.39, 48.99], [-5.13, 4.9, 48.99], [-5.13, 0.87, 47.73], [-1.72, 2.5, 47.73], [-1.72, 5.39, 47.86], [-5.13, 3.9, 47.86], [-2.91, 0.47, 47.87], [-3.94, 2.9, 47.87], [-0.53, 0.47, 47.87], [-6.32, 2.9, 47.87], [-5.13, 4.77, 46.56], [-1.72, 4.52, 46.56], [-5.13, 1.47, 45.53], [-1.72, 1.91, 45.53], [-1.72, 3.92, 44.33], [-5.13, 5.37, 44.33], [-5.13, 2.42, 44.32], [-1.72, 0.96, 44.32], [-6.34, 3.36, 44.31], [-0.51, 0.02, 44.32], [-3.93, 3.36, 44.32], [-2.93, 0.02, 44.32], [-1.73, 1.9, 43.11], [-5.13, 1.48, 43.11], [-1.71, 4.44, 42.07], [-5.14, 4.85, 42.07], [-5.13, 0.95, 40.85], [-1.72, 2.43, 40.86], [-1.72, 5.38, 40.85], [-5.13, 3.91, 40.85], [-2.92, 0.42, 40.85], [-3.93, 2.96, 40.85], [-0.52, 0.42, 40.85], [-6.33, 2.96, 40.86], [-5.14, 4.85, 39.64], [-1.71, 4.44, 39.64], [-5.13, 1.48, 38.6], [-1.72, 1.9, 38.6], [-1.72, 3.91, 37.39], [-5.13, 5.38, 37.39], [-5.13, 2.42, 37.39], [-1.72, 0.96, 37.39], [-6.34, 3.37, 37.39], [-0.51, 0.01, 37.39], [-3.93, 3.37, 37.39], [-2.92, 0.0, 37.39], [-1.73, 1.9, 36.18], [-5.13, 1.48, 36.18], [-1.71, 4.44, 35.14], [-5.14, 4.85, 35.14], [-5.13, 0.97, 33.93], [-1.72, 2.42, 33.94], [-1.72, 5.37, 33.93], [-5.13, 3.92, 33.92], [-2.93, 0.41, 33.93], [-3.93, 2.97, 33.93], [-0.51, 0.41, 33.93], [-6.34, 2.97, 33.92], [-5.13, 4.87, 32.71], [-1.72, 4.42, 32.72], [-5.13, 1.56, 31.7], [-1.72, 1.83, 31.71], [-1.72, 3.85, 30.51], [-5.13, 5.44, 30.49], [-5.13, 2.43, 30.42], [-1.72, 0.94, 30.44], [-6.32, 3.42, 30.39], [-0.53, 5.87, 30.42], [-3.94, 3.42, 30.39], [-2.91, 5.87, 30.41], [-1.72, 1.93, 29.29], [-5.13, 1.44, 29.28]], "largest_force_eV_per_A": 0.058}, "run_times": ["structure search with the learned potential PET-MAD and D3 (120 atoms): 390 s on 16 vCPUs (AMD EPYC).", "r²SCAN+rVV10 potentials and edges of a bulk crystal in our DFT code, 2 runs (3 to 12 atoms): 9 to 15 s each on 16 vCPUs (Intel Xeon).", "HSE06 band edges of a bulk crystal in our DFT code, 2 runs (3 to 12 atoms): 9 to 12 s each on 16 vCPUs (AMD EPYC, Intel Xeon).", "r²SCAN+rVV10 relaxation of a slab in our DFT code, 3 runs (48 to 120 atoms): 16 to 354 s each on 16 vCPUs (AMD EPYC).", "r²SCAN+rVV10 single point of a slab in our DFT code, 3 runs (48 to 120 atoms): 10 to 113 s each on 16 vCPUs (AMD EPYC)."]}